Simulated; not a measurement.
{"series": "Solutes and the host's own atoms diffusing along the Σ19 (331)[1-10] symmetric tilt boundary of Al (fcc)", "what_changes": "the moving element", "about": "These values are gathered from the members' own records, and the series may have further members that aren't given here. A pair of members is compared in the methods that have both. The methods disagree on it if two put it in opposite orders, each by more than any stated margin, and it's otherwise too close to tell if one is within that margin. Signs are counted likewise. A percentage is null where the mean size is within the margin. Agreement between methods doesn't show that they're right.", "quantities": [{"quantity": "activation energy in the easiest direction, in eV", "methods_and_checks": ["r²SCAN forms and saddles in the DFT code, from a learned potential's search, with the other methods as single points on those structures, scaled to their own lattices. They're at 0 K, with one defect in a small periodic cell. Each activation energy counts from the lowest state in its own cell, so a boundary that binds the mover can have a higher one than the crystal and still carry more. H, B, C, N and O were made to travel only as interstitials. This sort missed its lab check, of activation energies in metals. Differences between guests in one metal were off by 0.41 eV, or 148% of their measured size. Differences between metals' self-diffusion were off by 0.50 eV, or 54% of their measured size. Most guests' measurements are of the triple product, which includes segregation, and were compared with the route's top over the guest in the perfect crystal. The median of three of our higher-energy boundaries stood for a polycrystal. Each was taken in its easiest direction, though a real polycrystal needs the harder ones too."], "members": [{"member": "H", "r²SCAN": 0.11, "PBEsol": 0.07, "RPBE": 0.1}, {"member": "O", "r²SCAN": 1.05, "PBEsol": 0.86, "RPBE": 0.83}, {"member": "F", "r²SCAN": 0.35, "PBEsol": 0.3, "RPBE": 0.31}, {"member": "Mg", "note": "For Mg as an interstitial, or on a site beside an interstitial Al atom, at the boundary: at its highest point in either direction the two sides have sheared by 0.4 Å, which one defect couldn't do to a wide boundary, so that barrier may depend on the cell's width.", "r²SCAN": 1.08, "PBEsol": 0.99, "RPBE": 0.93}, {"member": "Al's own atoms", "r²SCAN": 0.8, "PBEsol": 0.66, "RPBE": 0.63}, {"member": "Si", "r²SCAN": 0.43, "PBEsol": 0.34, "RPBE": 0.31}, {"member": "Ti", "r²SCAN": 1.39, "PBEsol": 1.15, "RPBE": 1.11}, {"member": "Cu", "r²SCAN": 0.19, "PBEsol": 0.18, "RPBE": 0.18}], "agreement": {"margin": 0.05, "all methods": {"on_each_member's_sign": {"agree": 8, "disagree": 0}, "on_each_pair's_order": {"agree": 26, "disagree": 0, "too_close_to_tell": 2}}, "PBEsol against r²SCAN": {"on_each_member's_sign": {"agree": 8, "disagree": 0}, "on_each_pair's_order": {"agree": 26, "disagree": 0, "too_close_to_tell": 2}, "mean_difference": -0.106, "mean_absolute_difference_as_percent_of_the_mean_size": 15.7, "mean_absolute_difference_in_changes_between_members_as_percent_of_their_mean_size": 16.6}, "RPBE against r²SCAN": {"on_each_member's_sign": {"agree": 8, "disagree": 0}, "on_each_pair's_order": {"agree": 26, "disagree": 0, "too_close_to_tell": 2}, "mean_difference": -0.125, "mean_absolute_difference_as_percent_of_the_mean_size": 18.5, "mean_absolute_difference_in_changes_between_members_as_percent_of_their_mean_size": 21.2}}}, {"quantity": "segregation energy of the lowest state, in eV (negative where it's bound)", "methods_and_checks": [{"for": ["H", "O", "F", "Mg", "Si", "Cu"], "about": "r²SCAN forms and saddles in the DFT code, from a learned potential's search, with the other methods as single points on those structures, scaled to their own lattices. They're at 0 K, with one defect in a small periodic cell. Each activation energy counts from the lowest state in its own cell, so a boundary that binds the mover can have a higher one than the crystal and still carry more. H, B, C, N and O were made to travel only as interstitials. This sort missed its lab check, of activation energies in metals. Differences between guests in one metal were off by 0.41 eV, or 148% of their measured size. Differences between metals' self-diffusion were off by 0.50 eV, or 54% of their measured size. Most guests' measurements are of the triple product, which includes segregation, and were compared with the route's top over the guest in the perfect crystal. The median of three of our higher-energy boundaries stood for a polycrystal. Each was taken in its easiest direction, though a real polycrystal needs the harder ones too."}, {"for": ["Ti"], "about": "r²SCAN forms and saddles in the DFT code, from a learned potential's search, with the other methods as single points on those structures, scaled to their own lattices. They're at 0 K, with one defect in a small periodic cell. Each activation energy counts from the lowest state in its own cell, so a boundary that binds the mover can have a higher one than the crystal and still carry more. H, B, C, N and O were made to travel only as interstitials. This sort missed its lab check, of activation energies in metals. Differences between guests in one metal were off by 0.41 eV, or 148% of their measured size. Differences between metals' self-diffusion were off by 0.50 eV, or 54% of their measured size. Most guests' measurements are of the triple product, which includes segregation, and were compared with the route's top over the guest in the perfect crystal. The median of three of our higher-energy boundaries stood for a polycrystal. Each was taken in its easiest direction, though a real polycrystal needs the harder ones too. The perfect crystal's energy, from which a segregation energy counts, is corrected to a cell of 256 sites, by r²SCAN's change there, in every method. Ti in Al still feels its images in these cells. "}], "members": [{"member": "H", "r²SCAN": -0.39, "PBEsol": -0.31, "RPBE": -0.3}, {"member": "O", "r²SCAN": -0.55, "PBEsol": -0.42, "RPBE": -0.43}, {"member": "F", "r²SCAN": -0.69, "PBEsol": -0.65, "RPBE": -0.59}, {"member": "Mg", "note": "For Mg as an interstitial, or on a site beside an interstitial Al atom, at the boundary: at its highest point in either direction the two sides have sheared by 0.4 Å, which one defect couldn't do to a wide boundary, so that barrier may depend on the cell's width.", "r²SCAN": -0.27, "PBEsol": -0.21, "RPBE": -0.23}, {"member": "Si", "r²SCAN": -0.34, "PBEsol": -0.25, "RPBE": -0.25}, {"member": "Ti", "r²SCAN": -0.08, "PBEsol": -0.03, "RPBE": -0.03}, {"member": "Cu", "r²SCAN": -0.34, "PBEsol": -0.4, "RPBE": -0.29}], "agreement": {"margin": 0.05, "all methods": {"on_each_member's_sign": {"agree": 6, "disagree": 0, "too_close_to_tell": 1}, "on_each_pair's_order": {"agree": 16, "disagree": 0, "too_close_to_tell": 5}}, "PBEsol against r²SCAN": {"on_each_member's_sign": {"agree": 6, "disagree": 0, "too_close_to_tell": 1}, "on_each_pair's_order": {"agree": 16, "disagree": 0, "too_close_to_tell": 5}, "mean_difference": 0.0557, "mean_absolute_difference_as_percent_of_the_mean_size": 19.2, "mean_absolute_difference_in_changes_between_members_as_percent_of_their_mean_size": 28.7}, "RPBE against r²SCAN": {"on_each_member's_sign": {"agree": 6, "disagree": 0, "too_close_to_tell": 1}, "on_each_pair's_order": {"agree": 17, "disagree": 0, "too_close_to_tell": 4}, "mean_difference": 0.0771, "mean_absolute_difference_as_percent_of_the_mean_size": 20.3, "mean_absolute_difference_in_changes_between_members_as_percent_of_their_mean_size": 15.6}}}, {"quantity": "activation energy in the easiest direction less the perfect crystal's, in eV", "methods_and_checks": ["r²SCAN forms and saddles in the DFT code, from a learned potential's search, with the other methods as single points on those structures, scaled to their own lattices. They're at 0 K, with one defect in a small periodic cell. Each activation energy counts from the lowest state in its own cell, so a boundary that binds the mover can have a higher one than the crystal and still carry more. H, B, C, N and O were made to travel only as interstitials. This sort missed its lab check, of activation energies in metals. Differences between guests in one metal were off by 0.41 eV, or 148% of their measured size. Differences between metals' self-diffusion were off by 0.50 eV, or 54% of their measured size. Most guests' measurements are of the triple product, which includes segregation, and were compared with the route's top over the guest in the perfect crystal. The median of three of our higher-energy boundaries stood for a polycrystal. Each was taken in its easiest direction, though a real polycrystal needs the harder ones too."], "members": [{"member": "H", "r²SCAN": -0.1, "PBEsol": -0.1, "RPBE": -0.08}, {"member": "O", "r²SCAN": -0.19, "PBEsol": -0.18, "RPBE": -0.17}, {"member": "F", "r²SCAN": -0.52, "PBEsol": -0.34, "RPBE": -0.4}, {"member": "Mg", "note": "For Mg as an interstitial, or on a site beside an interstitial Al atom, at the boundary: at its highest point in either direction the two sides have sheared by 0.4 Å, which one defect couldn't do to a wide boundary, so that barrier may depend on the cell's width.", "r²SCAN": -0.36, "PBEsol": -0.34, "RPBE": -0.25}, {"member": "Al's own atoms", "r²SCAN": -0.71, "PBEsol": -0.73, "RPBE": -0.61}, {"member": "Si", "r²SCAN": -0.92, "PBEsol": -0.94, "RPBE": -0.8}, {"member": "Ti", "r²SCAN": -0.93, "PBEsol": -1.11, "RPBE": -0.95}, {"member": "Cu", "r²SCAN": -1.2, "PBEsol": -1.15, "RPBE": -0.96}], "agreement": {"margin": 0.05, "all methods": {"on_each_member's_sign": {"agree": 8, "disagree": 0}, "on_each_pair's_order": {"agree": 25, "disagree": 0, "too_close_to_tell": 3}}, "PBEsol against r²SCAN": {"on_each_member's_sign": {"agree": 8, "disagree": 0}, "on_each_pair's_order": {"agree": 25, "disagree": 0, "too_close_to_tell": 3}, "mean_difference": 0.005, "mean_absolute_difference_as_percent_of_the_mean_size": 9.7, "mean_absolute_difference_in_changes_between_members_as_percent_of_their_mean_size": 22.6}, "RPBE against r²SCAN": {"on_each_member's_sign": {"agree": 8, "disagree": 0}, "on_each_pair's_order": {"agree": 26, "disagree": 0, "too_close_to_tell": 2}, "mean_difference": 0.0888, "mean_absolute_difference_as_percent_of_the_mean_size": 15.2, "mean_absolute_difference_in_changes_between_members_as_percent_of_their_mean_size": 19.8}}}, {"quantity": "activation energy of that mover's dilute flux in the easiest direction less the perfect crystal's, in eV (with the segregation energy counted)", "methods_and_checks": [{"for": ["H", "O", "F", "Mg", "Si", "Cu"], "about": "r²SCAN forms and saddles in the DFT code, from a learned potential's search, with the other methods as single points on those structures, scaled to their own lattices. They're at 0 K, with one defect in a small periodic cell. Each activation energy counts from the lowest state in its own cell, so a boundary that binds the mover can have a higher one than the crystal and still carry more. H, B, C, N and O were made to travel only as interstitials. This sort missed its lab check, of activation energies in metals. Differences between guests in one metal were off by 0.41 eV, or 148% of their measured size. Differences between metals' self-diffusion were off by 0.50 eV, or 54% of their measured size. Most guests' measurements are of the triple product, which includes segregation, and were compared with the route's top over the guest in the perfect crystal. The median of three of our higher-energy boundaries stood for a polycrystal. Each was taken in its easiest direction, though a real polycrystal needs the harder ones too."}, {"for": ["Ti"], "about": "r²SCAN forms and saddles in the DFT code, from a learned potential's search, with the other methods as single points on those structures, scaled to their own lattices. They're at 0 K, with one defect in a small periodic cell. Each activation energy counts from the lowest state in its own cell, so a boundary that binds the mover can have a higher one than the crystal and still carry more. H, B, C, N and O were made to travel only as interstitials. This sort missed its lab check, of activation energies in metals. Differences between guests in one metal were off by 0.41 eV, or 148% of their measured size. Differences between metals' self-diffusion were off by 0.50 eV, or 54% of their measured size. Most guests' measurements are of the triple product, which includes segregation, and were compared with the route's top over the guest in the perfect crystal. The median of three of our higher-energy boundaries stood for a polycrystal. Each was taken in its easiest direction, though a real polycrystal needs the harder ones too. The perfect crystal's energy, from which a segregation energy counts, is corrected to a cell of 256 sites, by r²SCAN's change there, in every method. Ti in Al still feels its images in these cells. "}], "members": [{"member": "H", "r²SCAN": -0.49, "PBEsol": -0.41, "RPBE": -0.38}, {"member": "O", "r²SCAN": -0.74, "PBEsol": -0.6, "RPBE": -0.6}, {"member": "F", "r²SCAN": -1.21, "PBEsol": -0.99, "RPBE": -0.99}, {"member": "Mg", "note": "For Mg as an interstitial, or on a site beside an interstitial Al atom, at the boundary: at its highest point in either direction the two sides have sheared by 0.4 Å, which one defect couldn't do to a wide boundary, so that barrier may depend on the cell's width.", "r²SCAN": -0.63, "PBEsol": -0.56, "RPBE": -0.48}, {"member": "Si", "r²SCAN": -1.26, "PBEsol": -1.18, "RPBE": -1.05}, {"member": "Ti", "r²SCAN": -1.01, "PBEsol": -1.15, "RPBE": -0.98}, {"member": "Cu", "r²SCAN": -1.54, "PBEsol": -1.55, "RPBE": -1.25}], "agreement": {"margin": 0.05, "all methods": {"on_each_member's_sign": {"agree": 7, "disagree": 0}, "on_each_pair's_order": {"agree": 17, "disagree": 1, "too_close_to_tell": 3}}, "PBEsol against r²SCAN": {"on_each_member's_sign": {"agree": 7, "disagree": 0}, "on_each_pair's_order": {"agree": 17, "disagree": 1, "too_close_to_tell": 3}, "mean_difference": 0.0629, "mean_absolute_difference_as_percent_of_the_mean_size": 10.8, "mean_absolute_difference_in_changes_between_members_as_percent_of_their_mean_size": 28.5}, "RPBE against r²SCAN": {"on_each_member's_sign": {"agree": 7, "disagree": 0}, "on_each_pair's_order": {"agree": 19, "disagree": 0, "too_close_to_tell": 2}, "mean_difference": 0.164, "mean_absolute_difference_as_percent_of_the_mean_size": 16.7, "mean_absolute_difference_in_changes_between_members_as_percent_of_their_mean_size": 21.9}}}]}